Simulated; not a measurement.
{"series": "Reactions of WH3Cl2 in the gas: exchange at W–Cl", "what_changes": "the other molecule", "about": "These values are gathered from the members' own records, and the series may have further members that aren't given here. A pair of members is compared in the methods that have both. The methods disagree on it if two put it in opposite orders, each by more than any stated margin, and it's otherwise too close to tell if one is within that margin. Signs are counted likewise. A percentage is null where the mean size is within the margin. Agreement between methods doesn't show that they're right.", "quantities": [{"quantity": "the reaction's enthalpy at 298 K, in kJ/mol", "methods_and_checks": ["Single points in def2-TZVPD in PySCF, on ωB97X-D3(BJ) structures (or in a few cases ωB97X-V's) that the learned potential OrbMol-v2 proposed, with harmonic thermal terms. Each is one reaction of free molecules in the gas, which was listed by rule, and the pair may react faster in another way. Against measurements on small molecules, ωB97M-V missed three of our five marks. Its reaction enthalpies are off by 7 kJ/mol on average (8%) in 27 cases with no transition metal, which passed, and by 20 (24%) in 14 with one, which missed. Its 16 rates of abstraction are off threefold on average, which passed. Its 12 other rates are off twentyfold, and their changes between like cases by 106%, which missed. The worst are its only two of transition metals: Ti(NMe2)4 with NH3 is ten million times too slow, for no known reason, and Fe(CO)4 with H2, which changes spin, 20,000 times too fast. Its 20 activation energies are off by 7 kJ/mol (42%), which missed. In that order CCSD(T), which lacks that Ti case, is off by 6%, 16%, elevenfold, eightfold and 21%. Four more cases have no calculated rate. Nearly all the rates are of silanes and germanes, and none is of Mo, W, Ru, Rh or Ir, nor of an exchange between centres, a silylation, an addition to an oxo or a transfer of O."], "members": [{"member": "WH3Cl2 + AlH3 → WH4Cl + AlH2Cl", "note": "Its own record has doubts.", "ωB97M-V": -13.7, "PW6B95-D3(BJ)": -7.7, "PBE0-D3(BJ)": -9.6, "r²SCAN-D4": -10.7}, {"member": "WH3Cl2 + BH3 → WH4Cl + BH2Cl", "note": "Its own record has doubts.", "ωB97M-V": 50.5, "PW6B95-D3(BJ)": 54.0, "PBE0-D3(BJ)": 50.6, "r²SCAN-D4": 53.3}, {"member": "WH3Cl2 + H2 → WH4Cl + HCl", "note": "Its own record has doubts.", "ωB97M-V": 137.1, "PW6B95-D3(BJ)": 145.7, "PBE0-D3(BJ)": 139.9, "r²SCAN-D4": 148.3}, {"member": "WH3Cl2 + SiH4 → WH4Cl + SiH3Cl", "note": "Its own record has doubts.", "ωB97M-V": 62.6, "PW6B95-D3(BJ)": 69.6, "PBE0-D3(BJ)": 66.8, "r²SCAN-D4": 69.4}], "agreement": {"margin": 4.0, "all methods": {"on_each_member's_sign": {"agree": 4, "disagree": 0}, "on_each_pair's_order": {"agree": 6, "disagree": 0}}, "PW6B95-D3(BJ) against ωB97M-V": {"on_each_member's_sign": {"agree": 4, "disagree": 0}, "on_each_pair's_order": {"agree": 6, "disagree": 0}, "mean_difference": 6.27, "mean_absolute_difference_as_percent_of_the_mean_size": 9.5, "mean_absolute_difference_in_changes_between_members_as_percent_of_their_mean_size": 3.5}, "PBE0-D3(BJ) against ωB97M-V": {"on_each_member's_sign": {"agree": 4, "disagree": 0}, "on_each_pair's_order": {"agree": 6, "disagree": 0}, "mean_difference": 2.8, "mean_absolute_difference_as_percent_of_the_mean_size": 4.2, "mean_absolute_difference_in_changes_between_members_as_percent_of_their_mean_size": 2.9}, "r²SCAN-D4 against ωB97M-V": {"on_each_member's_sign": {"agree": 4, "disagree": 0}, "on_each_pair's_order": {"agree": 6, "disagree": 0}, "mean_difference": 5.95, "mean_absolute_difference_as_percent_of_the_mean_size": 9.0, "mean_absolute_difference_in_changes_between_members_as_percent_of_their_mean_size": 6.2}}}, {"quantity": "the enthalpy of the fastest path's highest saddle over the free reactants at 298 K, in kJ/mol", "methods_and_checks": ["Single points in def2-TZVPD in PySCF, on ωB97X-D3(BJ) structures (or in a few cases ωB97X-V's) that the learned potential OrbMol-v2 proposed, with harmonic thermal terms. Each is one reaction of free molecules in the gas, which was listed by rule, and the pair may react faster in another way. Against measurements on small molecules, ωB97M-V missed three of our five marks. Its reaction enthalpies are off by 7 kJ/mol on average (8%) in 27 cases with no transition metal, which passed, and by 20 (24%) in 14 with one, which missed. Its 16 rates of abstraction are off threefold on average, which passed. Its 12 other rates are off twentyfold, and their changes between like cases by 106%, which missed. The worst are its only two of transition metals: Ti(NMe2)4 with NH3 is ten million times too slow, for no known reason, and Fe(CO)4 with H2, which changes spin, 20,000 times too fast. Its 20 activation energies are off by 7 kJ/mol (42%), which missed. In that order CCSD(T), which lacks that Ti case, is off by 6%, 16%, elevenfold, eightfold and 21%. Four more cases have no calculated rate. Nearly all the rates are of silanes and germanes, and none is of Mo, W, Ru, Rh or Ir, nor of an exchange between centres, a silylation, an addition to an oxo or a transfer of O."], "members": [{"member": "WH3Cl2 + AlH3 → WH4Cl + AlH2Cl", "note": "Its own record has doubts.", "ωB97M-V": -137.5, "PW6B95-D3(BJ)": -140.6, "PBE0-D3(BJ)": -145.1, "r²SCAN-D4": -144.8}, {"member": "WH3Cl2 + H2 → WH4Cl + HCl", "note": "Its own record has doubts.", "ωB97M-V": 126.0, "PW6B95-D3(BJ)": 125.8, "PBE0-D3(BJ)": 112.1, "r²SCAN-D4": 116.3}, {"member": "WH3Cl2 + SiH4 → WH4Cl + SiH3Cl", "note": "Its own record has doubts.", "ωB97M-V": 66.5, "PW6B95-D3(BJ)": 69.3, "PBE0-D3(BJ)": 63.7, "r²SCAN-D4": 73.2}], "agreement": {"margin": 4.0, "all methods": {"on_each_member's_sign": {"agree": 3, "disagree": 0}, "on_each_pair's_order": {"agree": 3, "disagree": 0}}, "PW6B95-D3(BJ) against ωB97M-V": {"on_each_member's_sign": {"agree": 3, "disagree": 0}, "on_each_pair's_order": {"agree": 3, "disagree": 0}, "mean_difference": -0.167, "mean_absolute_difference_as_percent_of_the_mean_size": 1.8, "mean_absolute_difference_in_changes_between_members_as_percent_of_their_mean_size": 2.2}, "PBE0-D3(BJ) against ωB97M-V": {"on_each_member's_sign": {"agree": 3, "disagree": 0}, "on_each_pair's_order": {"agree": 3, "disagree": 0}, "mean_difference": -8.1, "mean_absolute_difference_as_percent_of_the_mean_size": 7.4, "mean_absolute_difference_in_changes_between_members_as_percent_of_their_mean_size": 4.2}, "r²SCAN-D4 against ωB97M-V": {"on_each_member's_sign": {"agree": 3, "disagree": 0}, "on_each_pair's_order": {"agree": 3, "disagree": 0}, "mean_difference": -3.43, "mean_absolute_difference_as_percent_of_the_mean_size": 7.2, "mean_absolute_difference_in_changes_between_members_as_percent_of_their_mean_size": 6.2}}}]}